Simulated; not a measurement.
{"series": "Light impurities in V₂N, at V vacancies", "what_changes": "the guest", "about": "These values are gathered from the members' own records, and the series may have further members that aren't given here. A pair of members is compared in the methods that have both. The methods disagree on it if two put it in opposite orders, each by more than any stated margin, and it's otherwise too close to tell if one is within that margin. Signs are counted likewise. A percentage is null where the mean size is within the margin. Agreement between methods doesn't show that they're right.", "quantities": [{"quantity": "the static solution energy from the guest's element, with the removed atom going to its own pure element, in eV", "methods_and_checks": ["Calculated in VASP, in an ideal crystal, at r²SCAN's structures, which began from learned potentials' searches. The other methods are single points. We found no sound measurement for this sort of guest and host, so these values are unchecked."], "members": [{"member": "H", "note": "The guest's element is taken as H₂ gas.", "r²SCAN": 2.46, "r²SCAN+rVV10": 2.55, "PBEsol": 2.55, "RPBE": 2.39}, {"member": "B", "note": "The guest's element is taken as α-rhombohedral B. This crystal has empty places, and in the lowest interstitial at least one of its atoms has left its own site, which may take a high barrier. The values assume that such an atom stays near, though it may go off altogether and leave the guest with a vacancy. By the quicker settings, the guest in the undisturbed crystal lies about 0.1 eV higher, and would have a higher solution energy, a stronger binding to vacancies and perhaps a lower barrier, by up to that much. Its own record lists a doubt.", "r²SCAN": 3.07, "r²SCAN+rVV10": 3.15, "PBEsol": 3.17, "RPBE": 2.84}, {"member": "C", "note": "The guest's element is taken as diamond, which is not its standard state. This crystal has empty places, and in the lowest interstitial at least one of its atoms has left its own site, which may take a high barrier. The values assume that such an atom stays near, though it may go off altogether and leave the guest with a vacancy. By the quicker settings, the guest in the undisturbed crystal lies about 0.2 eV higher, and would have a higher solution energy, a stronger binding to vacancies and perhaps a lower barrier, by up to that much. That vacancy isn't a plain one: with the guest a host atom leaves its site. The guest is hardly bound, or repelled, at the places tried near that vacancy, and one further off may bind it more. Its own record lists a doubt.", "r²SCAN": 2.64, "r²SCAN+rVV10": 2.77, "PBEsol": 2.87, "RPBE": 2.41}, {"member": "O", "note": "The guest's element is taken as O₂ gas.", "r²SCAN": -0.71, "r²SCAN+rVV10": -0.71, "PBEsol": -0.41, "RPBE": -0.23}, {"member": "F", "note": "The guest's element is taken as F₂ gas.", "r²SCAN": 0.1, "r²SCAN+rVV10": 0.13, "PBEsol": 0.77, "RPBE": 0.59}, {"member": "Cl", "note": "The guest's element is taken as Cl₂ gas. This crystal has empty places, and in the lowest interstitial at least one of its atoms has left its own site, which may take a high barrier. The values assume that such an atom stays near, though it may go off altogether and leave the guest with a vacancy. By the quicker settings, the guest in the undisturbed crystal lies about 0.6 eV higher, and would have a higher solution energy, a stronger binding to vacancies and perhaps a lower barrier, by up to that much. That vacancy isn't a plain one: with the guest a host atom leaves its site. Its own record lists a doubt.", "r²SCAN": 3.5, "r²SCAN+rVV10": 3.38, "PBEsol": 3.32, "RPBE": 3.66}], "agreement": {"margin": 0.03, "all methods": {"on_each_member's_sign": {"agree": 6, "disagree": 0}, "on_each_pair's_order": {"agree": 14, "disagree": 0, "too_close_to_tell": 1}}, "r²SCAN+rVV10 against r²SCAN": {"on_each_member's_sign": {"agree": 6, "disagree": 0}, "on_each_pair's_order": {"agree": 15, "disagree": 0}, "mean_difference": 0.035, "mean_absolute_difference_as_percent_of_the_mean_size": 3.6, "mean_absolute_difference_in_changes_between_members_as_percent_of_their_mean_size": 5.2}, "PBEsol against r²SCAN": {"on_each_member's_sign": {"agree": 6, "disagree": 0}, "on_each_pair's_order": {"agree": 15, "disagree": 0}, "mean_difference": 0.202, "mean_absolute_difference_as_percent_of_the_mean_size": 12.6, "mean_absolute_difference_in_changes_between_members_as_percent_of_their_mean_size": 16.6}, "RPBE against r²SCAN": {"on_each_member's_sign": {"agree": 6, "disagree": 0}, "on_each_pair's_order": {"agree": 14, "disagree": 0, "too_close_to_tell": 1}, "mean_difference": 0.1, "mean_absolute_difference_as_percent_of_the_mean_size": 13.3, "mean_absolute_difference_in_changes_between_members_as_percent_of_their_mean_size": 19.8}}}, {"quantity": "the static binding energy of an interstitial guest to the vacancy, positive where they attract, in eV", "methods_and_checks": ["Calculated in VASP, in an ideal crystal, at r²SCAN's structures, which began from learned potentials' searches. The other methods are single points. We found no sound measurement for this sort of guest and host, so these values are unchecked."], "members": [{"member": "H", "r²SCAN": 0.19, "r²SCAN+rVV10": 0.19, "PBEsol": 0.16, "RPBE": 0.17}, {"member": "B", "note": "This crystal has empty places, and in the lowest interstitial at least one of its atoms has left its own site, which may take a high barrier. The values assume that such an atom stays near, though it may go off altogether and leave the guest with a vacancy. By the quicker settings, the guest in the undisturbed crystal lies about 0.1 eV higher, and would have a higher solution energy, a stronger binding to vacancies and perhaps a lower barrier, by up to that much. Its own record lists a doubt.", "r²SCAN": 0.28, "r²SCAN+rVV10": 0.34, "PBEsol": 0.47, "RPBE": 0.25}, {"member": "C", "note": "This crystal has empty places, and in the lowest interstitial at least one of its atoms has left its own site, which may take a high barrier. The values assume that such an atom stays near, though it may go off altogether and leave the guest with a vacancy. By the quicker settings, the guest in the undisturbed crystal lies about 0.2 eV higher, and would have a higher solution energy, a stronger binding to vacancies and perhaps a lower barrier, by up to that much. That vacancy isn't a plain one: with the guest a host atom leaves its site. The guest is hardly bound, or repelled, at the places tried near that vacancy, and one further off may bind it more. Its own record lists a doubt.", "r²SCAN": -0.02, "r²SCAN+rVV10": -0.02, "PBEsol": 0.03, "RPBE": 0.02}, {"member": "O", "r²SCAN": 1.06, "r²SCAN+rVV10": 1.06, "PBEsol": 1.03, "RPBE": 1.07}, {"member": "F", "r²SCAN": 1.92, "r²SCAN+rVV10": 1.94, "PBEsol": 2.15, "RPBE": 2.01}, {"member": "Cl", "note": "This crystal has empty places, and in the lowest interstitial at least one of its atoms has left its own site, which may take a high barrier. The values assume that such an atom stays near, though it may go off altogether and leave the guest with a vacancy. By the quicker settings, the guest in the undisturbed crystal lies about 0.6 eV higher, and would have a higher solution energy, a stronger binding to vacancies and perhaps a lower barrier, by up to that much. That vacancy isn't a plain one: with the guest a host atom leaves its site. Its own record lists a doubt.", "r²SCAN": 3.33, "r²SCAN+rVV10": 3.43, "PBEsol": 3.39, "RPBE": 3.22}], "agreement": {"margin": 0.03, "all methods": {"on_each_member's_sign": {"agree": 5, "disagree": 0, "too_close_to_tell": 1}, "on_each_pair's_order": {"agree": 15, "disagree": 0}}, "r²SCAN+rVV10 against r²SCAN": {"on_each_member's_sign": {"agree": 5, "disagree": 0, "too_close_to_tell": 1}, "on_each_pair's_order": {"agree": 15, "disagree": 0}, "mean_difference": 0.03, "mean_absolute_difference_as_percent_of_the_mean_size": 2.6, "mean_absolute_difference_in_changes_between_members_as_percent_of_their_mean_size": 3.1}, "PBEsol against r²SCAN": {"on_each_member's_sign": {"agree": 5, "disagree": 0, "too_close_to_tell": 1}, "on_each_pair's_order": {"agree": 15, "disagree": 0}, "mean_difference": 0.0783, "mean_absolute_difference_as_percent_of_the_mean_size": 8.7, "mean_absolute_difference_in_changes_between_members_as_percent_of_their_mean_size": 8.7}, "RPBE against r²SCAN": {"on_each_member's_sign": {"agree": 5, "disagree": 0, "too_close_to_tell": 1}, "on_each_pair's_order": {"agree": 15, "disagree": 0}, "mean_difference": -0.00333, "mean_absolute_difference_as_percent_of_the_mean_size": 4.4, "mean_absolute_difference_in_changes_between_members_as_percent_of_their_mean_size": 5.5}}}]}